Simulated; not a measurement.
{"formula": "Ba5Ir2O9", "space_group": "P321", "property": "orbital make-up of the electronic states", "method": {"name": "r²SCAN, with Löwdin's projections of the states", "program": "our DFT code", "known_error": "In our tests on 61 crystals, our DFT code and VASP agreed within 0.05 eV on a centre and 1 point on a share nine times in ten, but another choice of orbitals often changes a share by 10 to 60% of itself, and typically moves a centre by 0.1 eV, or by 0.3 for an early metal's d and 0.7 for a metal's p."}, "notes": ["Our DFT code projects the states on free atoms' orbitals, made orthogonal by Löwdin's method, and our own script averages over energy, so counts and shares are approximate.", "A shell's centre is the mean energy of the middle 80% of its filled states, over all its element's atoms, and its marks are the means around their 10% and 90% points. Its count includes its share of the bonds, so a formally empty shell has one too.", "What a shell has below the lowest energy that is counted, as in the 2s bands of N, O and F, is left out, so its count can be short.", "Energies are from the valence-band top, and states are counted down to −12 eV, or −17 for Ba 5p. A shell may have gaps between its marks, so its centre is a mean and needn't be a level. Weight in a distant band can pull a mark far out, and the centre too.", "The shares of the highest filled and the lowest empty state are means over any states that are degenerate with them. Those within 0.3 eV can differ, since a flatter band nearby can outweigh that state.", "The rest of the states lies in shells that aren't named, such as most elements' outer s, or in no orbital, as between the atoms. Most metals' empty p shells aren't projected on, so their neighbours' counts and shares take in part of that weight.", "The empty d shell of Ba is projected on for the shares, and not for the counts.", "The d shell of Ba is wide enough to take in part of the neighbours' states, so its weight in the filled states can be too high.", "These states are calculated without spin–orbit coupling, which would split Ba 5p and Ir 5d."], "caution": "The crystal's structure or ground state is in some doubt; see the notes after the results.", "values": {"filled_shells": {"Ba 5p": {"electrons_per_atom": 5.9, "centre_eV": -12.25, "lower_mark_eV": -12.8, "upper_mark_eV": -11.0}, "Ir 5d": {"electrons_per_atom": 6.7, "centre_eV": -3.64, "lower_mark_eV": -6.5, "upper_mark_eV": -0.3}, "O 2p": {"electrons_per_atom": 5.1, "centre_eV": -3.29, "lower_mark_eV": -5.8, "upper_mark_eV": -1.3}}, "shares_within_0.3_eV_of_the_valence_band_top_percent": {"Ir 5d": 49, "O 2p": 44, "Ba 5d": 4, "the rest": 3}, "shares_within_0.3_eV_of_the_conduction_band_bottom_percent": {"Ir 5d": 62, "O 2p": 30, "Ba 5d": 6, "the rest": 3}, "shares_of_the_highest_filled_state_percent": {"Ir 5d": 48, "O 2p": 47, "Ba 5d": 2, "the rest": 2}, "shares_of_the_lowest_empty_state_percent": {"Ir 5d": 63, "O 2p": 27, "Ba 5d": 8, "the rest": 2}}, "structure": {"cell": {"a": 10.173, "c": 8.882}, "sites": [["Ba", "1a", 0, 0, 0], ["Ba", "2d", "1/3", "2/3", 0.2463], ["Ba", "3e", 0.6342, 0, 0], ["Ba", "3f", 0.6717, 0, 0.5], ["Ba", "6g", 0.0335, 0.3371, 0.7351], ["Ir", "2c", 0, 0, 0.3598], ["Ir", "2d", "1/3", "2/3", 0.6052], ["Ir", "2d", "1/3", "2/3", 0.8854], ["O", "3f", 0.1596, 0, 0.5], ["O", "6g", 0.0076, 0.8402, 0.2272], ["O", "6g", 0.1604, 0.6503, 0.7455], ["O", "6g", 0.1802, 0.4966, 0.0182], ["O", "6g", 0.1816, 0.5028, 0.4724]], "relaxed_in": "r²SCAN", "starting_structure": "a guess, made by putting other elements into another crystal's structure, and relaxing or resizing it with learned potentials"}, "ground_state": {"method": "r²SCAN", "program": "our DFT code", "energy_above_hull_meV_per_atom": 0, "magnetic_order": "none"}, "notes_on_the_results": {"notes": ["The highest energy at which Ba 5p holds most of the states is −11.55 eV, and the next band begins 4.25 eV above that.", "The remaining notes are on the crystal's structure and ground state.", "The ground state's band edges weren't searched for again with spin–orbit coupling, so its gap with that may be too wide.", "In r²SCAN, a gap as narrow as this crystal's is often half the real one, or less."]}, "run_times": {"this_property": ["Our DFT code, r²SCAN single point with density of states, 2 runs (48 atoms, 4×4×4 k-mesh, 7×7×7 k-mesh for the density of states): 4.0 to 7.2 min each on 16 vCPUs.", "Of these, the runs added for the analysis of the shells (methods run: r²SCAN) used 64 vCPU-minutes.", "Of these, the runs added for the analysis of the band edges (methods run: r²SCAN) used 1.9 vCPU-hours.", "A calculation may also rest on runs that weren't added for it."]}}